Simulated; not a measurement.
{"series": "Thermal ALD on γ-TiAl(110) from TiCl4", "what_changes": "the co-reactant", "about": "These values are gathered from the members' own records, and the series may have further members that aren't given here. A pair of members is compared in the methods that have both. The methods disagree on it if two put it in opposite orders, each by more than any stated margin, and it's otherwise too close to tell if one is within that margin. Signs are counted likewise. A percentage is null where the mean size is within the margin. Agreement between methods doesn't show that they're right.", "quantities": [{"quantity": "the width of the film's window of self-limited growth up to 400 °C, in K (25 for each temperature in it)", "methods_and_checks": ["Our own mean-field simulations of thermal ALD on one face of the film, every 25 °C from 50 to 650 °C, with rate constants from plane-wave DFT: rev-vdW-DF2's structures and vibrations, and each functional's single points. Doses are 10 Pa of the precursor for 2 s and 100 Pa of each co-reactant for 10 s. optB88-vdW is close kin to rev-vdW-DF2, and RPBE has no dispersion, which can give a molecule a false barrier to landing. The model has only the film's own surface and buries free carbon only where a quantity says so, so it can miss the decomposition that ends a real window. It assumes that by-products never return, so that an uphill cycle can run, that a dose of Si or B limits itself, and that just one layer of a compound film can react in a cycle, and mixes freely. It also assumes that H and a co-reactant's own species don't crowd the precursor's, though in DFT's layers they do. Many windows rest on that, so a note gives rev-vdW-DF2's value with shared crowding where it differs. Each cycle has its own list of steps, whose choice can change a carbon-bearing precursor's growth hundreds of times, and decide whether there is any. A full layer can jam, since a step's products need their whole size in it, which can give a false lack of growth. Growth can be very sensitive to those sizes: making one residue 7% smaller cut one cycle's a hundredfold, and giving fragments that differ only in H their own sizes, in place of one, moved some onsets by over 200 K, in several functionals alike. Growth counts as the film's where it's near its composition, the precursor doesn't go on depositing with its residues, and no one foreign solid stays favoured, with over one atom a nm² of its foreign elements on the face, through all the doses (in unlimited growth, the precursor's) of the last cycle, or of most of the last ones where they swing. One usually is after some dose, so a real film may be impure. Growth doesn't count as self-limited where a longer dose of the precursor, or of a co-reactant with Al or Zn, was found to raise the deposit steeply, to several layers. All four functionals put every checked deposition from a halide, a carbonyl or RuO4 too far uphill, by about half of its enthalpy's mean size, so a lack of growth, or etching, may be false even where they agree. This model missed our pass mark against published processes (70% of each outcome right, and temperatures within 50 K, better than guessing their median and 75% in order). So did an earlier version, whose cases guided its changes. It ran at its own doses, on flat faces, and is fitted to no case, but wasn't built blind to any. Growth counted, self-limited or not, at any temperature that the paper tried, unless one foreign solid stayed favoured. The figures are rev-vdW-DF2's. Its new cases are too few for a pass. Of 6 processes that grew the metal, it grew it in 3, but all of those are just old cases with one more dose. In 6 that grew an oxide or a nitride, it grew no metal, but nothing else either. For 7 precursors, its temperatures of decomposition were a mean 219 K from the published ones (42% of the absolute temperature; +162 K with its sign), or 120 K (23%; +40 K) if their carbon can become graphite, against 85 K for guessing their median. Many of the published ones are only upper bounds, and one is disputed. On the old cases, which are no test of the changes, it grew the metal in 19 of the 24 that did (RPBE in 4, and rev-vdW-DF2 in 2 if every adsorbate crowds every other), and wrongly in 3 of the 11 that didn't. It was off by 78 K (16%; +58 K) in 18 lowest reported temperatures of growth, against 47 K for guessing, and by 267 K (50%; +255 K) in 8 of decomposition, or 126 K (24%; +37 K) with graphite, against 86 K. Temperatures outside 50 to 650 °C count as those ends, and without graphite 9 of the 15 precursors didn't decompose below 650 °C. Most of the processes that grew the metal burn the ligands of Ru, Rh or Ir, and none confirms the model's growth from a chloride, or of a silicide or an aluminide. The model also missed our pass mark on published processes for Co, Cu, Ni, Pt, W and four nitrides, with no silicide or aluminide among them. They were listed beforehand, but the model was then changed after runs on closely related cycles, and a few weren't calculated. In rev-vdW-DF2 it grew the metal in 13 of 15 that did (7 if every adsorbate crowds every other, and 4 in RPBE), though two of those were only a Cu precursor's own decomposition. The count stayed at 13 until more of nitrogen's steps were added, which made it 14, but that came after these results had been seen, so the gain is no test. It grew the metal in just 2 of 12 more that had been set aside as poorer tests. It grew a conducting nitride in 2 of 10 that did, and only from 450 °C. Of 28 that gave an oxide, another nitride or nothing, it wrongly grew the conductor in 11 (4 with that crowding), and nothing in 14. With O₂ or O₃ as the only co-reactant, all 12 processes of Co, Cu, Ni and W really gave oxides, but it gave the metal in 7. It was off by a mean 122 K (23% of the absolute temperature; +89 K with its sign) in 11 lowest reported temperatures of growth, most of all on the nitrides, against 79 K for guessing their median. In 11 temperatures of decomposition, many only bounds and none on Cu or Ni, it was off by 264 K (51%; +264 K), or 135 K (26%; +84 K) with graphite, against 66 K. Those figures count as 650 °C the 2 that didn't grow below that, and the 7 that didn't decompose (1 with graphite)."], "members": [{"member": "Al(C2H5)3", "note": "TiCl3 leaves as fast as its vapour pressure in the model allows at 175 to 200 °C in rev-vdW-DF2; 200 °C in r²SCAN+rVV10; 225 °C in optB88-vdW. That rate is an upper bound, and the pressure can be several powers of ten off, so any etching, onset or end of growth there is unsure. Up to 400 °C the film is etched as TiCl3 in only some functionals (175 to 400 °C in RPBE), so that may be their error. At 175 °C that gas's vapour pressure is about 1e-6 Pa in rev-vdW-DF2, 1e-7 Pa in r²SCAN+rVV10, 1e-7 Pa in optB88-vdW and 1e9 Pa in RPBE. Near or below the simulated amounts of C* and Cl*, DFT's layers rebuild the face or react, so their saturation is unsure, and a real face may go on reacting.", "rev-vdW-DF2": 0.0, "r²SCAN+rVV10": 0.0, "optB88-vdW": 0.0, "RPBE": 0.0}, {"member": "Al(CH3)2Cl and then H2", "note": "TiCl3 leaves as fast as its vapour pressure in the model allows at 175 to 200 °C in rev-vdW-DF2; 200 and 250 to 275 °C in r²SCAN+rVV10; 225 °C in optB88-vdW. That rate is an upper bound, and the pressure can be several powers of ten off, so any etching, onset or end of growth there is unsure. Up to 400 °C the film is etched as TiCl3 in only some functionals (300 to 375 °C in r²SCAN+rVV10; 200 to 400 °C in RPBE), so that may be their error. At 200 °C that gas's vapour pressure is about 1e-5 Pa in rev-vdW-DF2, 1e-5 Pa in r²SCAN+rVV10, 1e-6 Pa in optB88-vdW and 1e9 Pa in RPBE. Near or below the simulated amounts of C* and Cl*, DFT's layers rebuild the face or react, so their saturation is unsure, and a real face may go on reacting.", "rev-vdW-DF2": 0.0, "r²SCAN+rVV10": 0.0, "optB88-vdW": 0.0, "RPBE": 0.0}, {"member": "Al(CH3)3", "note": "TiCl3 leaves as fast as its vapour pressure in the model allows at 175 to 200 °C in rev-vdW-DF2; 200 °C in r²SCAN+rVV10; 225 °C in optB88-vdW. That rate is an upper bound, and the pressure can be several powers of ten off, so any etching, onset or end of growth there is unsure. Up to 400 °C the film is etched as TiCl3 in only some functionals (125 to 400 °C in RPBE), so that may be their error. At 125 °C that gas's vapour pressure is about 1e-8 Pa in rev-vdW-DF2, 1e-9 Pa in r²SCAN+rVV10, 1e-10 Pa in optB88-vdW and 1e8 Pa in RPBE. Near or below the simulated amounts of C* and Cl*, DFT's layers rebuild the face or react, so their saturation is unsure, and a real face may go on reacting.", "rev-vdW-DF2": 0.0, "r²SCAN+rVV10": 0.0, "optB88-vdW": 0.0, "RPBE": 0.0}, {"member": "Al(CH3)3 and then H2", "note": "TiCl3 leaves as fast as its vapour pressure in the model allows at 175 to 200 °C in rev-vdW-DF2; 200 and 250 to 275 °C in r²SCAN+rVV10; 225 °C in optB88-vdW. That rate is an upper bound, and the pressure can be several powers of ten off, so any etching, onset or end of growth there is unsure. At 350 to 375 °C in r²SCAN+rVV10; 350 °C in optB88-vdW the cycles don't settle, but swing, and their mean is given. Such swings need the model's uniform layer, and may not be real. Up to 400 °C the film is etched as TiCl3 in only some functionals (375 °C in r²SCAN+rVV10; 125 to 400 °C in RPBE), so that may be their error. At 125 °C that gas's vapour pressure is about 1e-8 Pa in rev-vdW-DF2, 1e-9 Pa in r²SCAN+rVV10, 1e-10 Pa in optB88-vdW and 1e8 Pa in RPBE. Near or below the simulated amounts of C* and Cl*, DFT's layers rebuild the face or react, so their saturation is unsure, and a real face may go on reacting.", "rev-vdW-DF2": 0.0, "r²SCAN+rVV10": 0.0, "optB88-vdW": 0.0, "RPBE": 0.0}, {"member": "Al(CH3CH(CH2)CH3)3", "note": "TiCl3 leaves as fast as its vapour pressure in the model allows at 175 to 225 °C in rev-vdW-DF2; 200 to 250 °C in r²SCAN+rVV10; 225 °C in optB88-vdW. That rate is an upper bound, and the pressure can be several powers of ten off, so any etching, onset or end of growth there is unsure. Up to 400 °C the film is etched as TiCl3 in only some functionals (275 °C in r²SCAN+rVV10; 175 to 400 °C in RPBE), so that may be their error. At 175 °C that gas's vapour pressure is about 1e-6 Pa in rev-vdW-DF2, 1e-7 Pa in r²SCAN+rVV10, 1e-7 Pa in optB88-vdW and 1e9 Pa in RPBE. Near or below the simulated amounts of C* and Cl*, DFT's layers rebuild the face or react, so their saturation is unsure, and a real face may go on reacting.", "rev-vdW-DF2": 0.0, "r²SCAN+rVV10": 0.0, "optB88-vdW": 0.0, "RPBE": 0.0}, {"member": "Al(N(CH3)2)3 and then H2", "note": "TiCl3 leaves as fast as its vapour pressure in the model allows at 175 to 200 °C in rev-vdW-DF2; 200 to 225 °C in r²SCAN+rVV10; 225 to 250 °C in optB88-vdW. That rate is an upper bound, and the pressure can be several powers of ten off, so any etching, onset or end of growth there is unsure. At 375 °C in r²SCAN+rVV10 the cycles don't settle, but swing, and their mean is given. Such swings need the model's uniform layer, and may not be real. In rev-vdW-DF2 at 375 to 400 °C a dose converts or removes nearly all of the main solid in the one layer within reach, so with a deeper reach it might go on. Near or below the simulated amounts of C*, Cl* and N*, DFT's layers rebuild the face or react, so their saturation is unsure, and a real face may go on reacting.", "rev-vdW-DF2": 0.0, "r²SCAN+rVV10": 0.0, "optB88-vdW": 0.0, "RPBE": 0.0}, {"member": "AlCl3 and then H2", "note": "TiCl3 leaves as fast as its vapour pressure in the model allows at 175 to 200 °C in rev-vdW-DF2; 200 to 275 °C in r²SCAN+rVV10; 225 to 300 °C in optB88-vdW. That rate is an upper bound, and the pressure can be several powers of ten off, so any etching, onset or end of growth there is unsure. In rev-vdW-DF2 at 275 to 400 °C a dose converts or removes nearly all of the main solid in the one layer within reach, so with a deeper reach it might go on. Near or below the simulated amounts of Cl*, DFT's layers rebuild the face or react, so their saturation is unsure, and a real face may go on reacting.", "rev-vdW-DF2": 0.0, "r²SCAN+rVV10": 0.0, "optB88-vdW": 0.0, "RPBE": 0.0}, {"member": "AlH(CH3)2", "note": "TiCl3 leaves as fast as its vapour pressure in the model allows at 175 to 225 °C in rev-vdW-DF2; 200 to 300 °C in r²SCAN+rVV10; 225 to 300 °C in optB88-vdW. That rate is an upper bound, and the pressure can be several powers of ten off, so any etching, onset or end of growth there is unsure. In rev-vdW-DF2 at 200 to 375 °C a dose converts or removes nearly all of the main solid in the one layer within reach, so with a deeper reach it might go on. Near or below the simulated amounts of C* and Cl*, DFT's layers rebuild the face or react, so their saturation is unsure, and a real face may go on reacting.", "rev-vdW-DF2": 0.0, "r²SCAN+rVV10": 0.0, "optB88-vdW": 0.0, "RPBE": 0.0}, {"member": "AlH3(N(CH3)3)", "note": "No calculated solid limits how fast AlH3, AlHCl2 and AlH2Cl can leave, so that volatility is assumed. TiCl3 leaves as fast as its vapour pressure in the model allows at 175 to 225 °C in rev-vdW-DF2; 200 to 300 °C in r²SCAN+rVV10; 225 to 300 °C in optB88-vdW. That rate is an upper bound, and the pressure can be several powers of ten off, so any etching, onset or end of growth there is unsure. In rev-vdW-DF2 at 225 to 400 °C a dose converts or removes nearly all of the main solid in the one layer within reach, so with a deeper reach it might go on. Near or below the simulated amounts of Cl*, DFT's layers rebuild the face or react, so their saturation is unsure, and a real face may go on reacting.", "rev-vdW-DF2": 0.0, "r²SCAN+rVV10": 0.0, "optB88-vdW": 0.0, "RPBE": 0.0}, {"member": "AlI3 and then H2", "note": "TiCl3 leaves as fast as its vapour pressure in the model allows at 175 to 200 °C in rev-vdW-DF2; 200 to 275 °C in r²SCAN+rVV10; 225 to 300 °C in optB88-vdW. That rate is an upper bound, and the pressure can be several powers of ten off, so any etching, onset or end of growth there is unsure. In rev-vdW-DF2 at 300 to 400 °C a dose converts or removes nearly all of the main solid in the one layer within reach, so with a deeper reach it might go on. Near or below the simulated amounts of Cl* and I*, DFT's layers rebuild the face or react, so their saturation is unsure, and a real face may go on reacting.", "rev-vdW-DF2": 0.0, "r²SCAN+rVV10": 0.0, "optB88-vdW": 0.0, "RPBE": 0.0}], "agreement": {"margin": 25.0, "all methods but RPBE": {"on_each_member's_sign": {"agree": 0, "disagree": 0, "too_close_to_tell": 10}, "on_each_pair's_order": {"agree": 0, "disagree": 0, "too_close_to_tell": 45}}, "all methods": {"on_each_member's_sign": {"agree": 0, "disagree": 0, "too_close_to_tell": 10}, "on_each_pair's_order": {"agree": 0, "disagree": 0, "too_close_to_tell": 45}}, "r²SCAN+rVV10 against rev-vdW-DF2": {"on_each_member's_sign": {"agree": 0, "disagree": 0, "too_close_to_tell": 10}, "on_each_pair's_order": {"agree": 0, "disagree": 0, "too_close_to_tell": 45}, "mean_difference": 0.0, "mean_absolute_difference_as_percent_of_the_mean_size": null, "mean_absolute_difference_in_changes_between_members_as_percent_of_their_mean_size": null}, "optB88-vdW against rev-vdW-DF2": {"on_each_member's_sign": {"agree": 0, "disagree": 0, "too_close_to_tell": 10}, "on_each_pair's_order": {"agree": 0, "disagree": 0, "too_close_to_tell": 45}, "mean_difference": 0.0, "mean_absolute_difference_as_percent_of_the_mean_size": null, "mean_absolute_difference_in_changes_between_members_as_percent_of_their_mean_size": null}, "RPBE against rev-vdW-DF2": {"on_each_member's_sign": {"agree": 0, "disagree": 0, "too_close_to_tell": 10}, "on_each_pair's_order": {"agree": 0, "disagree": 0, "too_close_to_tell": 45}, "mean_difference": 0.0, "mean_absolute_difference_as_percent_of_the_mean_size": null, "mean_absolute_difference_in_changes_between_members_as_percent_of_their_mean_size": null}}}]}